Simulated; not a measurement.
{"material": "P-6m2 TaN(10-10) on C2/m Ga₂O₃(100)", "family": "metals on semiconductors and insulators", "design": {"substrate": "Ga2O3", "film": "TaN P-6m2", "fit": 1}, "method": "One abrupt interface between two stoichiometric slabs in vacuum, at 0 K, with the film strained to the substrate. Indices are on the axes of each space group's standard setting. Each crystal was relaxed beforehand in r²SCAN+rVV10 in VASP. The learned potential PET-MAD ranked its faces and endings, and with D3 chose the arrangement, and but for magnetic metals and some other magnets set the film's thinning and inner displacements and each slab's far face, which DFT holds as they are. r²SCAN+rVV10 in our DFT code (PAW, 480 eV, dipole correction) relaxed up to 6 Å on each side of the interface, and the same atoms of each slab alone, for up to three pairs of endings. The values are those of the pair with the highest work of separation less the cost of its two cuts, which is the potential's less what the bare slabs gain in DFT. Band edges are those of the unstrained bulk crystals in HSE06, plus any spin–orbit shift from r²SCAN in VASP, lined up by the atoms' potentials in each slab's middle, and followed to the interface along any field there.", "check_against_measurements": {"summary": "The barriers were compared with published measurements on 249 pairs, whatever face was measured and with a pair's two barriers related by its measured gap, and were 0.45 eV off for electrons and 0.53 for holes (root mean square), with the largest misses on wide gaps. Their differences between two substrates under one metal beat predicting none, though for electrons only narrowly without the gaps of over 5 eV, but those between two metals on one substrate didn't: they were 0.44 eV off against 0.38, though 70% of those measured at 0.2 eV or more had the right sign. The works were compared with those of 62 pairs, mostly from liquid drops on ceramics or glass and then raised by 28% (the median by which the solid metals' calculated surface energies exceed their liquids' measured surface tensions), and were 0.76 J/m² too high on average, most of all on nitrides, SiC and diamond, and their differences were worse than predicting none (1.04 against 0.54 J/m²). The dipole is unchecked. Where two metals' barriers were calculated to differ by 0.65 eV or more, the measured difference was typically a third of that, so a ranking of metals is the calculation's, and may not hold in real contacts. The 25 electron barriers that were calculated at 0.6 eV or less, with 1.5 eV or more for holes, were 0.5 eV too low on average. About a fifth of the library was added after this comparison: most of its magnets, ordered alloys and semimetals, every crystal of over 24 atoms, and those with Pr, Nd or a noble gas. Eleven electron barriers with those metals, seven of them Cr's, were then 0.77 eV off, or 0.43 without Cr on BN, which was 2.2 eV too low. Three more were stopped unfinished.", "properties": {"electron barrier": {"bar": "missed, with an error in a change of substrate of 0.63 eV, against a bar of 0.40 and 1.31 for predicting no change", "least_change_taken_as_resolved": "0.65 eV"}, "hole barrier": {"bar": "missed, with an error in a change of substrate of 0.80 eV, against a bar of 0.40 and 1.71 for predicting no change", "least_change_taken_as_resolved": "0.8 eV"}}, "failed": {"a barrier's change between two metals on one substrate": "an error of 0.44 eV, against a bar of 0.40 and 0.38 for predicting no change", "work of separation": "an error in a change of 1.04 J/m², against a bar of 0.45 and 0.54 for predicting no change"}}, "known_limit": "Against measurements of liquid metals on crystals with a gap, this method's works of separation did worse than predicting no change. They are those of ideal, clean faces, and can be many times the measured ones, above all on diamond, SiC and nitrides. Our DFT code often warns that a k-mesh, which is shifted off Γ, lacks the crystal's symmetry. For 107 bulk crystals with that warning, the HSE06 gaps were within 0.1 eV of VASP's. Its effect on the slabs is untested.", "warnings": ["Nothing tests how far the two crystals would react in time, or whether this interface could be grown. Other faces, endings or oxygen contents can give very different values."], "substrate": {"formula": "Ga2O3", "space_group": "C2/m", "lattice_lengths_A": [12.235, 3.04, 5.807], "face": "(100)", "cells_in_the_ending": 1, "outer_planes_before_relaxing": "GaO₂, Ga at 1.0 Å, O₂ at 2.1 Å", "on_the_relaxed_bare_face": "each element's outermost atom lies at a depth of 0.0 Å for O and 0.3 Å for Ga", "hse06_gap_eV": 4.17, "r2scan_rvv10_gap_without_spin_orbit_coupling_eV": 2.97, "spin_orbit_coupling_included": true, "bare_ionisation_energy_eV": 8.14, "bare_electron_affinity_eV": 3.97}, "film": {"formula": "TaN", "space_group": "P-6m2", "lattice_lengths_A": [2.931, 2.931, 2.881], "face": "(10-10)", "cells_in_the_ending": 1, "outer_planes_before_relaxing": "N, Ta at 0.8 Å, N at 2.5 Å", "on_the_relaxed_bare_face": "each element's outermost atom lies at a depth of 0.0 Å for N and 0.6 Å for Ta", "note": "The lattice lengths are the unstrained crystal's, and the bare levels the strained film's.", "bare_work_function_eV": 5.36}, "fit": "2 cells of TaN(10-10) on 1 of Ga₂O₃(100), with [1-210] along [010], in 17.7 Å² and 60 atoms; the film is strained by +3.7% and +0.8% in the plane and −0.9% along its normal", "values": {"electron_barrier_eV": 0.71, "hole_barrier_eV": 3.46, "work_of_separation_J_per_m2": 2.42, "shortest_distance_across_A": 1.95, "interface_dipole_eV": 0.68}, "standard_errors": {}, "definitions": {"electron_barrier_eV": "The substrate's conduction edge less the Fermi level.", "hole_barrier_eV": "The Fermi level less the substrate's valence edge.", "work_of_separation_J_per_m2": "The energy to part the interface into two relaxed slabs, with the film still strained.", "shortest_distance_across_A": "The shortest distance between an atom of the substrate and one of the film.", "interface_dipole_eV": "How far joining raises the film's levels against the substrate's, from where a common vacuum level puts them."}, "search": ["the learned potential PET-MAD, with D3's dispersion, relaxed 32 placings, and has a work of separation of 2.28 J/m² for this one", "Ga₂O₃ ends, before relaxing and in one cell of its face, in GaO₂, Ga at 1.0 Å, O₂ at 2.1 Å", "TaN ends, before relaxing and in one cell of its face, in N, Ta at 0.8 Å, N at 2.5 Å"], "other_endings": [], "bonding": "shortest distance across 1.95 Å (N–Ga, the film's atom first); contacts within 1.17 times their covalent radii and 0.7 Å of both atoms' shortest: N–Ga 5.7 per nm² at 1.95 Å, Ta–O 11.3 per nm² at 2.31–2.33 Å", "structure": {"cell_A": [[3.04, 0.0, 0.0], [0.0, 5.807, 0.0], [0.0, 0.0, 48.0]], "symbols": "O O Ga Ga O O Ga Ga O O O O Ga Ga O O Ga Ga O O O O Ga Ga O O Ga Ga O O O O Ga Ga O O Ga Ga O O Ta N Ta N Ta N Ta N Ta N Ta N Ta N Ta N Ta N Ta N", "substrate_atoms": 40, "positions_from_the_learned_potential_A": [[1.52, 1.22, 6.88], [1.52, 4.52, 6.9], [3.04, 5.78, 7.16], [1.52, 2.87, 7.76], [3.04, 2.85, 8.82], [3.04, 5.8, 9.05], [1.52, 5.77, 10.06], [3.04, 2.96, 10.77], [1.52, 4.15, 10.9], [1.52, 1.57, 10.97], [0.0, 2.75, 12.79], [3.04, 0.14, 12.88], [1.52, 1.35, 12.96], [0.0, 4.34, 13.77], [1.52, 4.3, 14.81], [1.52, 1.48, 14.89], [0.0, 1.44, 15.93], [1.52, 4.43, 16.74], [0.0, 5.64, 16.82], [0.0, 3.03, 16.9], [1.52, 4.21, 18.73], [1.52, 1.6, 18.82], [0.0, 2.81, 18.9], [1.52, 5.8, 19.71], [0.0, 5.76, 20.75], [0.0, 2.94, 20.83], [1.52, 2.9, 21.87], [3.04, 0.08, 22.68], [1.52, 1.29, 22.76], [1.52, 4.49, 22.85], [0.0, 5.66, 24.69], [0.0, 3.07, 24.77], [1.52, 4.27, 24.82], [0.0, 1.45, 25.6], [1.52, 1.43, 26.66], [1.52, 4.38, 26.78], [0.0, 4.36, 27.8], [1.52, 1.45, 28.55], [0.0, 2.77, 28.74], [3.04, 0.14, 28.75], [0.0, 0.01, 41.12], [1.52, 1.46, 40.35], [1.52, 0.01, 38.66], [3.04, 1.46, 37.82], [3.04, 0.01, 36.15], [1.52, 1.46, 35.32], [1.52, 0.01, 33.63], [0.0, 1.46, 32.81], [0.0, 5.78, 31.04], [1.52, 1.46, 30.51], [0.0, 2.91, 41.12], [1.52, 4.36, 40.35], [1.52, 2.91, 38.66], [3.04, 4.36, 37.82], [3.04, 2.91, 36.15], [1.52, 4.36, 35.32], [1.52, 2.91, 33.63], [0.0, 4.36, 32.82], [0.0, 2.94, 31.04], [1.52, 4.36, 30.48]], "relaxed_positions_A": [[1.52, 1.22, 6.88], [1.52, 4.52, 6.9], [3.04, 5.78, 7.16], [1.52, 2.87, 7.76], [3.04, 2.85, 8.82], [3.04, 5.8, 9.05], [1.52, 5.77, 10.06], [3.04, 2.96, 10.77], [1.52, 4.15, 10.9], [1.52, 1.57, 10.97], [0.0, 2.75, 12.79], [3.04, 0.14, 12.88], [1.52, 1.35, 12.96], [0.0, 4.34, 13.77], [1.52, 4.3, 14.81], [1.52, 1.48, 14.89], [0.0, 1.44, 15.93], [1.52, 4.43, 16.74], [0.0, 5.64, 16.82], [0.0, 3.03, 16.9], [1.52, 4.21, 18.73], [1.52, 1.6, 18.82], [0.0, 2.81, 18.9], [1.52, 5.8, 19.71], [0.0, 5.76, 20.75], [0.0, 2.94, 20.83], [1.52, 2.9, 21.87], [3.04, 0.08, 22.68], [1.52, 1.29, 22.76], [1.52, 4.49, 22.85], [-0.0, 5.67, 24.67], [0.0, 3.06, 24.74], [1.52, 4.27, 24.84], [0.0, 1.46, 25.61], [1.52, 1.43, 26.65], [1.52, 4.38, 26.76], [0.0, 4.36, 27.81], [1.52, 1.45, 28.55], [0.0, 2.77, 28.72], [3.04, 0.14, 28.74], [-0.0, 0.0, 41.1], [1.52, 1.46, 40.33], [1.52, 0.0, 38.65], [3.04, 1.45, 37.8], [3.04, 0.0, 36.13], [1.52, 1.46, 35.3], [1.52, 0.0, 33.63], [0.0, 1.46, 32.79], [0.0, 5.78, 31.04], [1.52, 1.46, 30.51], [-0.0, 2.91, 41.1], [1.52, 4.36, 40.33], [1.52, 2.91, 38.65], [3.04, 4.36, 37.8], [3.04, 2.91, 36.13], [1.52, 4.36, 35.3], [1.52, 2.91, 33.63], [0.0, 4.36, 32.8], [0.0, 2.94, 31.04], [1.52, 4.36, 30.51]], "largest_force_eV_per_A": 0.014}, "run_times": ["structure search with the learned potential PET-MAD and D3 (60 atoms): 118 s on 16 vCPUs (AMD EPYC).", "r²SCAN+rVV10 potentials and edges of a bulk crystal in our DFT code (10 atoms): 6 s on 16 vCPUs (AMD EPYC).", "HSE06 band edges of a bulk crystal in our DFT code (10 atoms): 10 s on 16 vCPUs (AMD EPYC).", "r²SCAN+rVV10 relaxation of a slab in our DFT code, 3 runs (20 to 60 atoms): 40 to 202 s each on 16 vCPUs (AMD EPYC, Intel Xeon).", "r²SCAN+rVV10 single point of a slab in our DFT code, 3 runs (20 to 60 atoms): 19 to 123 s each on 16 vCPUs (AMD EPYC, Intel Xeon)."]}